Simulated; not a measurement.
{"reaction": "AlCl3 + H2O2 → Al(OOH)Cl2 + HCl", "what": "Protolysis in the gas: the OOH of H2O2 takes the place of Cl on Al, and that leaves with its H.", "about": "One reaction of two uncharged molecules in the gas. The first is a precursor for atomic layer or chemical vapour deposition, a fragment of one or the product of its earlier exchanges, and the other a co-reactant, etchant, by-product or radical that it may meet. Such reactions run where doses overlap, and are only analogues of those on a surface. The reaction was listed by rule, so the same pair may react faster in another way, and its molecules may never have been made. Each is taken as a monomer, though some, such as BH3 and many of Al's, dimerise. Formulas show which atoms are joined, and no multiple bonds.", "method": {"program": "PySCF 2.15.1, in Gaussian basis sets with density fitting. Elements beyond Kr have scalar-relativistic core potentials, and lighter ones no relativity.", "search": "The learned potential OrbMol-v2 searched each molecule's shapes, conformers and spins. It sought the path from random guesses with the bonds half made, and by drawing the free molecules together, and followed each saddle down on both sides. Isomers of one complex are taken to interconvert freely.", "structures": "The lowest few forms of each molecule and the lowest path's saddles were relaxed in ωB97X-D3(BJ), in def2-TZVP with def2-SVP on C and H. So were that path's intermediates, and the reactants' complex and the deepest one where the potential binds them by over 34 kJ/mol, in one whole spin. That functional also gave the harmonic vibrations (by finite differences), the dipoles, the Mayer bond orders and the Hirshfeld charges, whose free atoms are spherical, spin-restricted Hartree–Fock ones.", "energies": "Single points on those structures in def2-TZVPD, with no counterpoise correction. ωB97M-V is the main method, and each molecule has the spin that is lowest in it. Open shells are unrestricted, and so is a singlet saddle, pair's complex or molecule with a partly filled d shell, where ωB97X-D3(BJ) finds that lower. Those states were tested for stability only in that functional, from which the others start. The d⁰ molecules of Cr, Ru and Os were tested too, unless a doubt says otherwise, but are taken as open shells only where all four functionals prefer that by 8 kJ/mol or more, since exact exchange favours it. Other singlet molecules are restricted and untested. r²SCAN has no exact exchange, and usually puts barriers too low. Spin–orbit coupling is left out, but for the levels of free O, OH and halogen atoms, which are from separate first-order PBE0 runs in our DFT code.", "CCSD(T)": "On restricted Hartree–Fock orbitals with a frozen core, in def2-TZVPP, plus MP2's change on going to def2-QZVPP. It isn't extrapolated to a complete basis. Transition metals' outer s and p shells, and the d shells of Ga to Br and In to I, are correlated in these valence bases with no counterpoise correction, which overbinds their saddles and complexes (by up to 26 kJ/mol, or 39%, in a few tests in MP2).", "thermal_terms": "Ideal gases at 1 bar, of rigid rotors with unscaled harmonic vibrations, each in one conformer. The entropy of modes under about 100 cm⁻¹ is damped by Grimme's formula. All the methods share these terms.", "rates": "Transition-state theory from the free reactants over each saddle, with Eckart's tunnelling. That is in series with their meeting, as hard spheres 5 Å across, and with the products' parting, by detailed balance with such a meeting (or for a single product, with its falling apart at kT/h). They're forward rates, in the limit of high pressure, with any complex in a steady state. An error of 10 kJ/mol changes one eightfold at 300 °C. The shared entropies' error can be tenfold too, and isn't in the spread."}, "known_errors": ["Against measurements on small molecules, ωB97M-V missed three of our five marks. Its reaction enthalpies are off by 7 kJ/mol on average (8%) in 27 cases with no transition metal, which passed, and by 20 (24%) in 14 with one, which missed. Its 16 rates of abstraction are off threefold on average, which passed. Its 12 other rates are off twentyfold, and their changes between like cases by 106%, which missed. The worst are its only two of transition metals: Ti(NMe2)4 with NH3 is ten million times too slow, for no known reason, and Fe(CO)4 with H2, which changes spin, 20,000 times too fast. Its 20 activation energies are off by 7 kJ/mol (42%), which missed. In that order CCSD(T), which lacks that Ti case, is off by 6%, 16%, elevenfold, eightfold and 21%. Four more cases have no calculated rate. Nearly all the rates are of silanes and germanes, and none is of Mo, W, Ru, Rh or Ir, nor of an exchange between centres, a silylation, an addition to an oxo or a transfer of O.", "In 47 random cases with a rate, most of them small, a separate search from other random starts gave one over ten times higher in 1 (2%), by 300,000 times, and over ten times lower in 2.", "DFT refines only the potential's lowest saddle for a stage, unless that fails. "], "molecules": {"AlCl3": {"spin": "singlet", "reacting_bonds": ["Al–Cl 2.07 Å, order 1.27"], "charges_e": ["Al +0.54"], "dipole_D": 0.0, "symmetry_number": 6}, "H2O2": {"spin": "singlet", "reacting_bonds": ["H–O 0.97 Å, order 0.98"], "dipole_D": 1.85, "symmetry_number": 2}, "Al(OOH)Cl2": {"spin": "singlet", "reacting_bonds": ["Al–O 1.76 Å, order 0.89; summed over that group's 2 donor atoms, 1.44"], "charges_e": ["Al +0.53"], "dipole_D": 2.24, "symmetry_number": 1}, "HCl": {"spin": "singlet", "reacting_bonds": ["H–Cl 1.28 Å, order 0.99"], "dipole_D": 1.26, "symmetry_number": 1}}, "reaction_enthalpy_at_298_K_kJ_mol": {"ωB97M-V": 2.2, "PW6B95-D3(BJ)": 2.6, "PBE0-D3(BJ)": 9.5, "r²SCAN-D4": -1.8, "CCSD(T)": -3.1, "range": "12.6 kJ/mol, of values near zero", "signs": "differ"}, "of_which_zero_point_kJ_mol": -8.8, "reaction_entropy_at_298_K_J_mol_K": -11.1, "ωB97M-V_reaction_free_energy_at_1_bar_kJ_mol": {"100 °C": 6.4, "200 °C": 7.3, "300 °C": 8.1, "400 °C": 8.8}, "paths": [{"whole_spin": "singlet", "tries": 248, "path": "The lowest that one search found. A lower one may exist.", "another_search": "Those tries were in two searches, and the other's path is 3.6 powers of ten slower at 300 °C in ωB97M-V.", "stages": [{"no_barrier": "On the potential the free products can fall together into the reactants' complex with no barrier. ωB97X-D3(BJ) single points at 20 places on that approach, from +34 to -125 kJ/mol over those molecules in their lowest spins, show none over 4 kJ/mol, though one between two of them wouldn't show, and that functional and basis tend to bind more than ωB97M-V does."}], "lowest_complexes_found": [{"what": "the reactants' complex", "enthalpy_over_the_free_reactants_at_298_K_kJ_mol": {"ωB97M-V": -103.6, "PW6B95-D3(BJ)": -100.6, "PBE0-D3(BJ)": -103.2, "r²SCAN-D4": -107.2, "range": "6.6 kJ/mol, 6% of their mean size", "signs": "agree"}, "entropy_at_298_K_J_mol_K": -150.8, "parting": ["Al–Cl 2.12 Å, order 1.08", "H–O 0.99 Å, order 0.91"], "forming": ["Al–O 1.96 Å, order 0.54; summed over that group's 2 donor atoms, 0.58", "H–Cl 2.26 Å, order 0.09"], "charge_on_the_first_reactants_atoms_e": -0.23}]}], "rates": {"caution": "Some of these results are doubtful; see the notes after them.", "no_saddle": "The methods enter only by the reaction's free energy, so their agreement says nothing of the rate's error.", "°C": [100, 200, 300, 400], "log10_rate_constant_cm3_per_molecule_and_s": {"ωB97M-V": [-10.3, -10.2, -10.1, -10.0], "PW6B95-D3(BJ)": [-10.4, -10.2, -10.1, -10.0], "PBE0-D3(BJ)": [-11.3, -11.0, -10.7, -10.5], "r²SCAN-D4": [-9.9, -9.8, -9.8, -9.8], "CCSD(T)": [-9.8, -9.8, -9.7, -9.7], "range": [1.5, 1.2, 1.0, 0.8]}, "ωB97M-V_log10_chance_per_collision": [-1.0, -0.9, -0.8, -0.8], "ωB97M-V_limited_at_300_°C_by": "the products' parting, so this is only a ceiling, and the need to line up can make the real rate far lower", "notes_on_the_results": {"caution": ["The other search's path has a saddle, whose enthalpy in ωB97M-V is -3 kJ/mol over the free reactants, and gives a log10 rate constant of -13.7 at 300 °C. The path here may go through as narrow a pass, whose entropy its ceiling leaves out, so the real rate may be as low as that."]}}, "doubts": ["Some of these results are doubtful; see the notes after them."], "notes_on_the_results": {"doubts": ["The other search's path has a saddle, whose enthalpy in ωB97M-V is -3 kJ/mol over the free reactants, and gives a log10 rate constant of -13.7 at 300 °C. The path here may go through as narrow a pass, whose entropy its ceiling leaves out, so the real rate may be as low as that."]}, "run_times": ["search over shapes, conformers and spins, with the learned potential OrbMol-v2, 4 runs (2 to 6 atoms): 10 to 25 s each on 4 vCPUs (AMD EPYC).", "ωB97X-D3(BJ) relaxations and vibrations, and single points in four functionals, in PySCF, 3 runs (2 to 4 atoms): 8 to 68 s each on 4 vCPUs (AMD EPYC).", "ωB97X-D3(BJ) relaxations and vibrations, and single points in four functionals, in PySCF (6 atoms): 191 s on 8 vCPUs (AMD EPYC).", "search for a reaction's path, with the learned potential OrbMol-v2, 2 runs (8 atoms): 120 to 220 s each on 16 vCPUs (Intel Xeon).", "ωB97X-D3(BJ) saddle search and vibrations, and single points in four functionals, in PySCF (8 atoms): 625 s on 8 vCPUs (AMD EPYC).", "ωB97X-D3(BJ) relaxation of a complex, its vibrations, and single points in four functionals, in PySCF, 2 runs (8 atoms): 294 to 355 s each on 8 vCPUs (AMD EPYC).", "CCSD(T) in a triple-zeta basis, and MP2 in that and a quadruple-zeta one, in PySCF, 2 runs (6 to 8 atoms): 187 to 565 s each on 8 vCPUs (AMD EPYC).", "ωB97X-D3(BJ) single points along a path, in PySCF (8 atoms): 137 s on 8 vCPUs (AMD EPYC).", "CCSD(T) in a triple-zeta basis, and MP2 in that and a quadruple-zeta one, in PySCF, 3 runs (2 to 4 atoms): 4 to 81 s each on 4 vCPUs (AMD EPYC)."]}